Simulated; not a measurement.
{"material": "Cmcm NbB(010) on Ia-3 Mg₃P₂(110)", "family": "metals on semiconductors and insulators", "design": {"substrate": "Mg3P2", "film": "NbB", "fit": 1}, "method": "One abrupt interface between two stoichiometric slabs in vacuum, at 0 K, with the film strained to the substrate. Indices are on the axes of each space group's standard setting. Each crystal was relaxed beforehand in r²SCAN+rVV10 in VASP. The learned potential PET-MAD ranked its faces and endings, and with D3 chose the arrangement, and but for magnetic metals and some other magnets set the film's thinning and inner displacements and each slab's far face, which DFT holds as they are. r²SCAN+rVV10 in our DFT code (PAW, 480 eV, dipole correction) relaxed up to 6 Å on each side of the interface, and the same atoms of each slab alone, for up to three pairs of endings. The values are those of the pair with the highest work of separation less the cost of its two cuts, which is the potential's less what the bare slabs gain in DFT. Band edges are those of the unstrained bulk crystals in HSE06, plus any spin–orbit shift from r²SCAN in VASP, lined up by the atoms' potentials in each slab's middle, and followed to the interface along any field there.", "check_against_measurements": {"summary": "The barriers were compared with published measurements on 249 pairs, whatever face was measured and with a pair's two barriers related by its measured gap, and were 0.45 eV off for electrons and 0.53 for holes (root mean square), with the largest misses on wide gaps. Their differences between two substrates under one metal beat predicting none, though for electrons only narrowly without the gaps of over 5 eV, but those between two metals on one substrate didn't: they were 0.44 eV off against 0.38, though 70% of those measured at 0.2 eV or more had the right sign. The works were compared with those of 62 pairs, mostly from liquid drops on ceramics or glass and then raised by 28% (the median by which the solid metals' calculated surface energies exceed their liquids' measured surface tensions), and were 0.76 J/m² too high on average, most of all on nitrides, SiC and diamond, and their differences were worse than predicting none (1.04 against 0.54 J/m²). The dipole is unchecked. Where two metals' barriers were calculated to differ by 0.65 eV or more, the measured difference was typically a third of that, so a ranking of metals is the calculation's, and may not hold in real contacts. The 25 electron barriers that were calculated at 0.6 eV or less, with 1.5 eV or more for holes, were 0.5 eV too low on average. About a fifth of the library was added after this comparison: most of its magnets, ordered alloys and semimetals, every crystal of over 24 atoms, and those with Pr, Nd or a noble gas. Eleven electron barriers with those metals, seven of them Cr's, were then 0.77 eV off, or 0.43 without Cr on BN, which was 2.2 eV too low. Three more were stopped unfinished.", "properties": {"electron barrier": {"bar": "missed, with an error in a change of substrate of 0.63 eV, against a bar of 0.40 and 1.31 for predicting no change", "least_change_taken_as_resolved": "0.65 eV"}, "hole barrier": {"bar": "missed, with an error in a change of substrate of 0.80 eV, against a bar of 0.40 and 1.71 for predicting no change", "least_change_taken_as_resolved": "0.8 eV"}}, "failed": {"a barrier's change between two metals on one substrate": "an error of 0.44 eV, against a bar of 0.40 and 0.38 for predicting no change", "work of separation": "an error in a change of 1.04 J/m², against a bar of 0.45 and 0.54 for predicting no change"}}, "known_limit": "Against measurements of liquid metals on crystals with a gap, this method's works of separation did worse than predicting no change. They are those of ideal, clean faces, and can be many times the measured ones, above all on diamond, SiC and nitrides.", "warnings": ["Only those faces of Mg₃P₂ that have small cells were tried, so it may have one of lower energy.", "Nothing tests how far the two crystals would react in time, or whether this interface could be grown. Other faces, endings or oxygen contents can give very different values."], "caution": "Some of these results are doubtful; see the notes after them.", "substrate": {"formula": "Mg3P2", "space_group": "Ia-3", "lattice_lengths_A": [11.969, 11.969, 11.969], "face": "(110)", "cells_in_the_ending": 1, "outer_planes_before_relaxing": "Mg₃P₃, Mg₃P at 0.5 Å, Mg₄P₃ at 2.3 Å, Mg₂P at 2.5 Å", "on_the_relaxed_bare_face": "each element's outermost atom lies at a depth of 0.0 Å for P and 0.2 Å for Mg", "hse06_gap_eV": 2.23, "r2scan_rvv10_gap_without_spin_orbit_coupling_eV": 1.91, "spin_orbit_coupling_included": false, "bare_ionisation_energy_eV": 5.44, "bare_electron_affinity_eV": 3.21}, "film": {"formula": "NbB", "space_group": "Cmcm", "lattice_lengths_A": [3.292, 8.725, 3.164], "face": "(010)", "cells_in_the_ending": 1, "outer_planes_before_relaxing": "Nb, B at 0.8 Å, B at 1.8 Å, Nb at 2.5 Å", "on_the_relaxed_bare_face": "each element's outermost atom lies at a depth of 0.0 Å for Nb and 0.6 Å for B", "note": "The lattice lengths are the unstrained crystal's, and the bare levels the strained film's.", "bare_work_function_eV": 3.63}, "fit": "9 cells of NbB(010) on 1 of Mg₃P₂(110), with [100] along [1-1-1], in 101.3 Å² and 208 atoms; the film is strained by +4.9% and +2.9% in the plane and −1.6% along its normal", "values": {"electron_barrier_eV": 0.34, "hole_barrier_eV": 1.89, "work_of_separation_J_per_m2": 2.54, "shortest_distance_across_A": 2.23, "interface_dipole_eV": 0.08}, "standard_errors": {"work_of_separation_J_per_m2": 0.04, "electron_barrier_eV": 0.04, "hole_barrier_eV": 0.04, "interface_dipole_eV": 0.09, "shortest_distance_across_A": 0.04}, "definitions": {"electron_barrier_eV": "The substrate's conduction edge less the Fermi level.", "hole_barrier_eV": "The Fermi level less the substrate's valence edge.", "work_of_separation_J_per_m2": "The energy to part the interface into two relaxed slabs, with the film still strained.", "shortest_distance_across_A": "The shortest distance between an atom of the substrate and one of the film.", "interface_dipole_eV": "How far joining raises the film's levels against the substrate's, from where a common vacuum level puts them.", "standard_errors": "Rough allowances for tied endings, a field in a slab, charge in r²SCAN's bands or a semimetal's gap on the k-mesh. They aren't statistical, and leave out the method's own error."}, "search": ["the learned potential PET-MAD, with D3's dispersion, relaxed 32 placings of 2 pairs of endings, and has a work of separation of 2.60 J/m² for this one", "Mg₃P₂ ends, before relaxing and in one cell of its face, in Mg₃P₃, Mg₃P at 0.5 Å, Mg₄P₃ at 2.3 Å, Mg₂P at 2.5 Å", "NbB ends, before relaxing and in one cell of its face, in Nb, B at 0.8 Å, B at 1.8 Å, Nb at 2.5 Å"], "other_endings": ["in the same DFT with Mg₃P₂ ending in Mg₄P₃, Mg₂P at 0.4 Å, Mg₃P₃ at 2.2 Å, Mg₃P at 2.5 Å, which ranks 0.07 J/m² behind: electron barrier 0.42 eV, hole barrier 1.81 eV, dipole −0.10 eV and work of separation 2.47 J/m², with a bare ionisation energy of 5.54 eV for Mg₃P₂ and B–P nearest across (its joined cell's furthest atom, of P, moved 1.32 Å; less sure, for a rearranged joined cell and the start of a reaction or of mixing)", "another pair of endings ties with the first, in this ranking or in the potential's alone, so its values could have come first"], "bonding": "shortest distance across 2.23 Å (B–P, the film's atom first); contacts within 1.17 times their covalent radii and 0.7 Å of both atoms' shortest: B–P 1.0 per nm² at 2.23 Å, B–Mg 3.0 per nm² at 2.52–2.59 Å, Nb–P 13.8 per nm² at 2.65–2.81 Å, Nb–Mg 21.7 per nm² at 2.79–3.36 Å", "structure": {"cell_A": [[10.365, 0.0, 0.0], [-3.455, 9.772, 0.0], [0.0, 0.0, 46.08]], "symbols": "P Mg Mg Mg P P Mg Mg Mg P Mg Mg P Mg P P Mg P Mg Mg P Mg Mg Mg P P Mg Mg Mg P Mg Mg P Mg P P Mg P Mg Mg P Mg Mg Mg P P Mg Mg Mg P Mg Mg P Mg P P Mg P Mg Mg P Mg Mg Mg P P Mg Mg Mg P Mg Mg P Mg P P Mg P Mg Mg P Mg Mg Mg P P Mg Mg Mg P Mg Mg P Mg P P Mg P Mg Mg Nb B B Nb Nb B B Nb Nb B B Nb Nb B B Nb Nb B B Nb Nb B B Nb Nb B B Nb Nb B B Nb Nb B B Nb Nb B B Nb Nb B B Nb Nb B B Nb Nb B B Nb Nb B B Nb Nb B B Nb Nb B B Nb Nb B B Nb Nb B B Nb Nb B B Nb Nb B B Nb Nb B B Nb Nb B B Nb Nb B B Nb Nb B B Nb Nb B B Nb Nb B B Nb Nb B B Nb", "substrate_atoms": 100, "positions_from_the_learned_potential_A": [[1.97, 6.04, 6.97], [6.28, 9.11, 7.35], [5.91, 1.08, 7.26], [4.4, 5.84, 7.35], [4.92, 3.38, 7.23], [-1.82, 8.32, 7.15], [7.32, 3.67, 7.71], [2.37, 3.72, 7.62], [-0.38, 6.37, 7.5], [8.39, 1.4, 7.39], [-0.86, 9.65, 8.99], [2.41, 7.29, 9.1], [5.07, 7.51, 9.11], [-0.62, 2.53, 9.28], [-1.61, 4.9, 9.32], [1.68, 9.75, 9.37], [7.6, 7.21, 9.3], [1.86, 2.28, 9.57], [4.47, 2.45, 9.61], [7.69, 0.14, 9.61], [-1.57, 8.42, 11.28], [7.55, 3.7, 11.33], [4.53, 6.31, 11.3], [-0.59, 6.02, 11.42], [1.91, 6.34, 11.47], [8.79, 1.45, 11.47], [2.39, 3.88, 11.56], [0.93, 8.78, 11.62], [0.95, 0.95, 11.63], [5.03, 3.8, 11.66], [4.42, 9.77, 13.3], [-2.63, 7.52, 13.36], [8.47, 5.0, 13.38], [4.28, 2.16, 13.52], [5.18, 7.33, 13.58], [1.73, 2.44, 13.58], [-0.83, 2.73, 13.63], [1.89, 9.66, 13.78], [2.63, 7.14, 13.8], [5.94, 4.89, 13.85], [8.8, 1.11, 15.49], [2.49, 3.9, 15.55], [-0.97, 5.87, 15.56], [1.06, 1.01, 15.61], [-1.89, 8.32, 15.69], [5.02, 3.43, 15.69], [0.61, 8.66, 15.78], [5.85, 8.37, 15.83], [6.3, 1.2, 15.83], [1.56, 6.22, 15.89], [6.08, 4.79, 17.53], [9.31, 2.41, 17.59], [1.56, 2.56, 17.61], [2.85, 7.46, 17.75], [5.18, -0.0, 17.81], [-1.73, 4.89, 17.81], [4.06, 2.31, 17.86], [5.35, 7.21, 18.01], [-2.4, 7.36, 18.03], [0.83, 4.98, 18.08], [5.35, 3.55, 19.72], [0.61, 8.57, 19.79], [1.06, 1.4, 19.79], [6.3, 1.11, 19.84], [8.8, 1.45, 19.92], [1.89, 6.34, 19.92], [5.85, 8.76, 20.01], [7.88, 3.9, 20.06], [4.42, 5.87, 20.06], [-1.89, 8.67, 20.12], [1.05, 4.88, 21.76], [4.24, 2.62, 21.75], [5.04, 0.14, 21.91], [7.76, 7.04, 21.94], [1.69, 2.43, 22.16], [5.2, 7.23, 22.11], [2.66, 7.65, 22.08], [-1.49, 4.8, 22.14], [9.53, 2.28, 22.18], [2.54, 0.01, 22.28], [1.89, 6.1, 23.97], [6.14, 8.99, 23.6], [5.71, 0.95, 24.27], [4.47, 6.02, 24.32], [4.94, 3.49, 24.03], [-1.84, 8.42, 24.12], [7.4, 3.77, 23.9], [2.41, 3.59, 24.4], [-0.64, 6.08, 24.16], [8.26, 1.23, 24.13], [1.45, 0.26, 26.28], [1.52, 6.88, 26.34], [5.12, 6.83, 26.89], [-0.78, 2.71, 25.76], [8.36, 4.82, 26.0], [5.1, 0.18, 26.9], [-1.99, 7.2, 26.36], [1.59, 3.35, 26.93], [5.21, 3.44, 26.46], [8.6, 0.09, 26.45], [6.81, 0.2, 39.11], [1.62, 8.34, 38.46], [5.08, 0.2, 37.45], [3.35, 8.34, 36.75], [5.08, 0.2, 34.92], [-0.1, 8.34, 34.22], [6.81, 0.2, 33.17], [1.62, 8.34, 32.46], [6.8, 0.2, 30.65], [1.62, 8.33, 29.92], [5.09, 0.21, 29.0], [-0.09, 8.4, 28.24], [3.35, 0.2, 39.11], [-1.83, 8.34, 38.46], [1.62, 0.2, 37.45], [-0.11, 8.34, 36.75], [1.62, 0.2, 34.92], [6.81, 8.34, 34.22], [3.35, 0.2, 33.17], [-1.83, 8.34, 32.47], [3.36, 0.2, 30.65], [-1.82, 8.35, 29.94], [1.63, 0.2, 28.94], [6.78, 8.36, 28.29], [10.26, 0.2, 39.11], [5.08, 8.34, 38.46], [8.53, 0.2, 37.45], [6.8, 8.34, 36.75], [8.53, 0.2, 34.92], [3.35, 8.34, 34.22], [10.26, 0.2, 33.17], [5.08, 8.34, 32.47], [10.26, 0.2, 30.67], [5.06, 8.34, 29.95], [8.53, 0.19, 28.95], [3.36, 8.33, 28.24], [3.35, 6.71, 39.11], [1.62, 5.09, 38.46], [1.62, 6.71, 37.45], [3.35, 5.09, 36.75], [1.62, 6.72, 34.92], [-0.1, 5.09, 34.22], [3.35, 6.71, 33.17], [1.62, 5.09, 32.46], [3.34, 6.7, 30.62], [1.6, 5.09, 29.87], [1.6, 6.7, 28.88], [-0.22, 5.04, 28.09], [-0.1, 6.71, 39.11], [8.53, 5.09, 38.46], [-1.83, 6.71, 37.45], [-0.11, 5.09, 36.75], [-1.83, 6.72, 34.92], [6.81, 5.09, 34.22], [-0.1, 6.71, 33.17], [8.53, 5.09, 32.46], [-0.11, 6.7, 30.61], [8.54, 5.09, 29.91], [-1.83, 6.74, 28.93], [6.89, 5.11, 28.16], [6.81, 6.71, 39.11], [5.08, 5.09, 38.46], [5.08, 6.71, 37.45], [6.8, 5.09, 36.75], [5.08, 6.72, 34.92], [3.35, 5.09, 34.22], [6.81, 6.71, 33.17], [5.08, 5.09, 32.46], [6.81, 6.7, 30.65], [5.09, 5.08, 29.89], [5.09, 6.7, 29.0], [3.35, 5.09, 28.19], [3.35, 3.46, 39.11], [1.62, 1.83, 38.46], [1.62, 3.46, 37.45], [3.35, 1.83, 36.75], [1.62, 3.46, 34.92], [-0.1, 1.83, 34.22], [3.35, 3.46, 33.17], [1.62, 1.83, 32.47], [3.35, 3.47, 30.62], [1.64, 1.83, 29.95], [1.6, 3.46, 29.01], [-0.09, 1.79, 28.29], [-0.1, 3.46, 39.11], [8.53, 1.83, 38.46], [8.53, 3.46, 37.45], [-0.11, 1.83, 36.75], [8.53, 3.46, 34.92], [6.81, 1.83, 34.22], [-0.1, 3.46, 33.17], [8.53, 1.83, 32.47], [-0.1, 3.48, 30.65], [8.54, 1.82, 29.96], [8.53, 3.43, 28.97], [6.82, 1.8, 28.25], [6.81, 3.46, 39.11], [5.08, 1.83, 38.46], [5.08, 3.46, 37.45], [6.8, 1.83, 36.75], [5.08, 3.46, 34.92], [3.35, 1.83, 34.22], [6.81, 3.46, 33.17], [5.08, 1.83, 32.46], [6.8, 3.47, 30.63], [5.08, 1.84, 29.91], [5.1, 3.47, 28.89], [3.33, 1.82, 28.22]], "relaxed_positions_A": [[1.97, 6.04, 6.97], [6.28, 9.11, 7.35], [5.91, 1.08, 7.26], [4.4, 5.84, 7.35], [4.92, 3.38, 7.23], [-1.82, 8.32, 7.15], [7.32, 3.67, 7.71], [2.37, 3.72, 7.62], [-0.38, 6.37, 7.5], [8.39, 1.4, 7.39], [-0.86, 9.65, 8.99], [2.41, 7.29, 9.1], [5.07, 7.51, 9.11], [-0.62, 2.53, 9.28], [-1.61, 4.9, 9.32], [1.68, 9.75, 9.37], [7.6, 7.21, 9.3], [1.86, 2.28, 9.57], [4.47, 2.45, 9.61], [7.69, 0.14, 9.61], [-1.57, 8.42, 11.28], [7.55, 3.7, 11.33], [4.53, 6.31, 11.3], [-0.59, 6.02, 11.42], [1.91, 6.34, 11.47], [8.79, 1.45, 11.47], [2.39, 3.88, 11.56], [0.93, 8.78, 11.62], [0.95, 0.95, 11.63], [5.03, 3.8, 11.66], [4.42, 9.77, 13.3], [-2.63, 7.52, 13.36], [8.47, 5.0, 13.38], [4.28, 2.16, 13.52], [5.18, 7.33, 13.58], [1.73, 2.44, 13.58], [-0.83, 2.73, 13.63], [1.89, 9.66, 13.78], [2.63, 7.14, 13.8], [5.94, 4.89, 13.85], [8.8, 1.11, 15.49], [2.49, 3.9, 15.55], [-0.97, 5.87, 15.56], [1.06, 1.01, 15.61], [-1.89, 8.32, 15.69], [5.02, 3.43, 15.69], [0.61, 8.66, 15.78], [5.85, 8.37, 15.83], [6.3, 1.2, 15.83], [1.56, 6.22, 15.89], [6.08, 4.79, 17.53], [9.31, 2.41, 17.59], [1.56, 2.56, 17.61], [2.85, 7.46, 17.75], [5.18, 0.0, 17.81], [-1.73, 4.89, 17.81], [4.06, 2.31, 17.86], [5.35, 7.21, 18.01], [-2.4, 7.36, 18.03], [0.83, 4.98, 18.08], [5.35, 3.55, 19.72], [0.61, 8.57, 19.79], [1.06, 1.4, 19.79], [6.3, 1.11, 19.84], [8.8, 1.45, 19.92], [1.89, 6.34, 19.92], [5.85, 8.76, 20.01], [7.88, 3.9, 20.06], [4.42, 5.87, 20.06], [-1.89, 8.67, 20.12], [1.02, 4.89, 21.77], [4.23, 2.62, 21.77], [5.03, 0.14, 21.87], [7.77, 7.06, 21.98], [1.69, 2.44, 22.1], [5.2, 7.26, 22.08], [2.66, 7.67, 22.1], [-1.52, 4.78, 22.17], [9.52, 2.24, 22.22], [2.53, 0.01, 22.31], [1.89, 6.11, 23.96], [6.1, 8.89, 23.75], [5.69, 0.93, 24.27], [4.48, 6.01, 24.3], [4.91, 3.47, 24.05], [-1.84, 8.42, 24.16], [7.39, 3.75, 23.99], [2.36, 3.6, 24.36], [-0.64, 6.07, 24.2], [8.27, 1.21, 24.16], [1.49, 0.22, 26.38], [1.56, 6.84, 26.37], [5.04, 6.78, 26.84], [-0.75, 2.71, 25.79], [8.39, 4.8, 26.07], [5.14, 0.24, 26.9], [-1.89, 7.16, 26.46], [1.62, 3.32, 26.87], [5.16, 3.44, 26.5], [8.56, 0.2, 26.55], [6.81, 0.2, 39.24], [1.62, 8.34, 38.58], [5.08, 0.2, 37.57], [3.35, 8.35, 36.88], [5.08, 0.2, 35.04], [-0.1, 8.35, 34.34], [6.81, 0.2, 33.29], [1.62, 8.34, 32.58], [6.81, 0.21, 30.76], [1.63, 8.35, 30.02], [5.1, 0.22, 29.13], [-0.05, 8.41, 28.29], [3.36, 0.2, 39.24], [-1.83, 8.34, 38.58], [1.63, 0.2, 37.57], [-0.1, 8.35, 36.88], [1.63, 0.2, 35.04], [6.81, 8.35, 34.34], [3.35, 0.2, 33.29], [-1.82, 8.34, 32.57], [3.36, 0.2, 30.77], [-1.83, 8.35, 29.99], [1.64, 0.2, 29.06], [6.74, 8.33, 28.32], [10.27, 0.2, 39.24], [5.08, 8.34, 38.58], [8.54, 0.2, 37.57], [6.81, 8.35, 36.88], [8.54, 0.2, 35.04], [3.36, 8.35, 34.34], [10.26, 0.2, 33.29], [5.08, 8.34, 32.58], [10.27, 0.2, 30.76], [5.08, 8.34, 30.05], [8.53, 0.19, 29.06], [3.36, 8.33, 28.3], [3.36, 6.72, 39.24], [1.62, 5.09, 38.58], [1.63, 6.72, 37.57], [3.35, 5.09, 36.88], [1.63, 6.72, 35.04], [-0.1, 5.09, 34.34], [3.35, 6.72, 33.29], [1.63, 5.09, 32.58], [3.34, 6.71, 30.75], [1.62, 5.09, 30.0], [1.62, 6.7, 29.01], [-0.13, 5.01, 28.15], [-0.1, 6.72, 39.24], [8.54, 5.09, 38.58], [-1.83, 6.72, 37.57], [-0.1, 5.09, 36.88], [-1.83, 6.72, 35.04], [6.81, 5.09, 34.34], [-0.1, 6.72, 33.29], [8.54, 5.09, 32.57], [-0.1, 6.7, 30.71], [8.54, 5.08, 29.95], [-1.83, 6.73, 29.01], [6.83, 5.11, 28.19], [6.81, 6.72, 39.24], [5.08, 5.09, 38.58], [5.08, 6.72, 37.57], [6.81, 5.09, 36.88], [5.08, 6.72, 35.04], [3.36, 5.09, 34.34], [6.81, 6.72, 33.29], [5.08, 5.09, 32.58], [6.82, 6.7, 30.75], [5.07, 5.08, 29.99], [5.07, 6.7, 29.13], [3.33, 5.08, 28.23], [3.36, 3.46, 39.24], [1.62, 1.83, 38.58], [1.63, 3.46, 37.57], [3.35, 1.83, 36.88], [1.63, 3.46, 35.04], [-0.1, 1.83, 34.34], [3.35, 3.46, 33.29], [1.63, 1.83, 32.58], [3.36, 3.47, 30.76], [1.64, 1.83, 30.05], [1.62, 3.46, 29.14], [-0.04, 1.81, 28.33], [-0.1, 3.46, 39.24], [8.54, 1.83, 38.58], [8.54, 3.46, 37.57], [-0.1, 1.83, 36.88], [8.54, 3.46, 35.04], [6.81, 1.83, 34.34], [-0.1, 3.46, 33.29], [8.54, 1.83, 32.58], [-0.11, 3.48, 30.77], [8.55, 1.83, 30.02], [8.56, 3.44, 29.04], [6.8, 1.84, 28.31], [6.81, 3.46, 39.24], [5.08, 1.83, 38.58], [5.08, 3.46, 37.57], [6.81, 1.83, 36.88], [5.08, 3.46, 35.04], [3.36, 1.83, 34.34], [6.81, 3.46, 33.29], [5.08, 1.83, 32.58], [6.81, 3.47, 30.73], [5.08, 1.84, 30.02], [5.07, 3.47, 29.03], [3.34, 1.84, 28.28]], "largest_force_eV_per_A": 0.055}, "notes_on_the_results": {"warnings": ["The joined cell has rearranged, moving an atom of Mg in Mg₃P₂ by 1.2 Å, and another search could end elsewhere.", "The crystals have begun to react or mix, and the values include that. These atoms have lost at least half of their shortest bonds to their own crystal, and are bonded to the other: 1 P of Mg₃P₂ (from Mg to Nb)."]}, "run_times": ["structure search with the learned potential PET-MAD and D3 (208 atoms): 462 s on 16 vCPUs (AMD EPYC).", "r²SCAN+rVV10 potentials and edges of a bulk crystal in our DFT code (40 atoms): 16 s on 16 vCPUs (Intel Xeon).", "HSE06 band edges of a bulk crystal in our DFT code (40 atoms): 53 s on 16 vCPUs (Intel Xeon).", "r²SCAN+rVV10 relaxation of a slab in our DFT code, 4 runs (100 to 208 atoms): 29 to 1,005 s each on 16 vCPUs (AMD EPYC).", "r²SCAN+rVV10 single point of a slab in our DFT code, 2 runs (208 atoms): 317 to 331 s each on 60 vCPUs (Intel Xeon).", "r²SCAN+rVV10 single point of a slab in our DFT code, 2 runs (100 atoms): 80 to 115 s each on 16 vCPUs (AMD EPYC).", "r²SCAN+rVV10 relaxation of a slab in our DFT code (108 atoms): 165 s on 16 vCPUs (AMD EPYC).", "r²SCAN+rVV10 single point of a slab in our DFT code (108 atoms): 217 s on 16 vCPUs (AMD EPYC)."]}